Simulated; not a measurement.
{"material": "Pm-3m ZrRu(110) on I4mm Pb₂ZrTiO₆(100) [perovskite (110)]", "family": "metals on semiconductors and insulators", "design": {"substrate": "Pb2ZrTiO6", "film": "ZrRu", "fit": 1}, "method": "One abrupt interface between two stoichiometric slabs in vacuum, at 0 K, with the film strained to the substrate. Indices are on the axes of each space group's standard setting. Each crystal was relaxed beforehand in r²SCAN+rVV10 in VASP. The learned potential PET-MAD ranked its faces and endings, and with D3 chose the arrangement, and but for magnetic metals and some other magnets set the film's thinning and inner displacements and each slab's far face, which DFT holds as they are. r²SCAN+rVV10 in our DFT code (PAW, 480 eV, dipole correction) relaxed up to 6 Å on each side of the interface, and the same atoms of each slab alone, for up to three pairs of endings. The values are those of the pair with the highest work of separation less the cost of its two cuts, which is the potential's less what the bare slabs gain in DFT. That pair's bare substrate is then looked up in a table, made once beforehand, of the slabs that this library's calculations relaxed for the same cut of that face. The lowest in the same cell and on the same k-mesh is taken, unless one on another mesh, or in a smaller cell that tiles this one, is clearly lower. Any with more paired anions is passed over. The table's slab is run as it stands, in this cell and on this k-mesh, and here it's 0.27 J/m² lower than the search's own. So the work of separation, the substrate's bare levels and the dipole are that slab's. The bare film is the search's own, and may not be its lowest. The field that carries the joined cell's band edges to the interface is still fitted with the search's own slab. Band edges are those of the unstrained bulk crystals in HSE06, plus any spin–orbit shift, lined up by the atoms' potentials in each slab's middle, and followed to the interface along any field there. The spin–orbit shifts of Pb₂ZrTiO₆ are HSE06's own, on that build. They're how far the whole zone's edges move, against the mean potential, when the coupling is turned on.", "check_against_measurements": {"summary": "The barriers were compared with published measurements on 249 pairs, whatever face was measured and with a pair's two barriers related by its measured gap, and were 0.45 eV off for electrons and 0.53 for holes (root mean square), with the largest misses on wide gaps. Their differences between two substrates under one metal beat predicting none, though for electrons only narrowly without the gaps of over 5 eV, but those between two metals on one substrate didn't: they were 0.44 eV off against 0.38, though 70% of those measured at 0.2 eV or more had the right sign. The works were compared with those of 62 pairs, mostly from liquid drops on ceramics or glass and then raised by 28% (the median by which the solid metals' calculated surface energies exceed their liquids' measured surface tensions), and were 0.76 J/m² too high on average, most of all on nitrides, SiC and diamond, and their differences were worse than predicting none (1.04 against 0.54 J/m²). The dipole is unchecked. Where two metals' barriers were calculated to differ by 0.65 eV or more, the measured difference was typically a third of that, so a ranking of metals is the calculation's, and may not hold in real contacts. The 25 electron barriers that were calculated at 0.6 eV or less, with 1.5 eV or more for holes, were 0.5 eV too low on average. About a fifth of the library was added after this comparison: most of its magnets, ordered alloys and semimetals, every crystal of over 24 atoms, and those with Pr, Nd or a noble gas. Eleven electron barriers with those metals, seven of them Cr's, were then 0.77 eV off, or 0.43 without Cr on BN, which was 2.2 eV too low. Three more were stopped unfinished.", "properties": {"electron barrier": {"bar": "missed, with an error in a change of substrate of 0.63 eV, against a bar of 0.40 and 1.31 for predicting no change", "least_change_taken_as_resolved": "0.65 eV"}, "hole barrier": {"bar": "missed, with an error in a change of substrate of 0.80 eV, against a bar of 0.40 and 1.71 for predicting no change", "least_change_taken_as_resolved": "0.8 eV"}}, "failed": {"a barrier's change between two metals on one substrate": "an error of 0.44 eV, against a bar of 0.40 and 0.38 for predicting no change", "work of separation": "an error in a change of 1.04 J/m², against a bar of 0.45 and 0.54 for predicting no change"}}, "known_limit": "Against measurements of liquid metals on crystals with a gap, this method's works of separation did worse than predicting no change. They are those of ideal, clean faces, and can be many times the measured ones, above all on diamond, SiC and nitrides. Our DFT code often warns that a k-mesh, which is shifted off Γ, lacks the crystal's symmetry. For 107 bulk crystals with that warning, the HSE06 gaps were within 0.1 eV of VASP's. Its effect on the slabs is untested.", "warnings": ["Pb₂ZrTiO₆ is a small ordered cell, which stands for a crystal whose mixed atoms are usually disordered. Its gap and band edges may differ from a random one's by a few tenths of an eV.", "Nothing tests how far the two crystals would react in time, or whether this interface could be grown. Other faces, endings or oxygen contents can give very different values."], "caution": "Some of these results are doubtful; see the notes after them.", "substrate": {"formula": "Pb2ZrTiO6", "space_group": "I4mm", "lattice_lengths_A": [5.683, 5.683, 8.287], "face": "(100)", "cells_in_the_ending": 1, "outer_planes_before_relaxing": "O₂, Pb₂ZrTiO₂ at 1.5 Å, O₄ at 2.9 Å (the cut goes through a plane of O₄, and leaves it partly filled, with O₂)", "on_the_relaxed_bare_face": "each element's outermost atom lies at a depth of 0.0 Å for Pb, 0.5 Å for O, 1.9 Å for Zr and 2.3 Å for Ti", "hse06_gap_eV": 3.11, "r2scan_rvv10_gap_without_spin_orbit_coupling_eV": 2.58, "spin_orbit_coupling_included": true, "bare_ionisation_energy_eV": 5.48, "bare_electron_affinity_eV": 2.36}, "film": {"formula": "ZrRu", "space_group": "Pm-3m", "lattice_lengths_A": [3.254, 3.254, 3.254], "face": "(110)", "cells_in_the_ending": 1, "outer_planes_before_relaxing": "ZrRu, ZrRu at 2.3 Å", "on_the_relaxed_bare_face": "each element's outermost atom lies at a depth of 0.0 Å for Zr and 0.2 Å for Ru", "note": "The lattice lengths are the unstrained crystal's, and the bare levels the strained film's.", "bare_work_function_eV": 4.22}, "fit": "3 cells of ZrRu(110) on 1 of Pb₂ZrTiO₆(100), with [1-11] along [010], in 47.1 Å² and 100 atoms; the film is strained by +4.0% and +0.8% in the plane and −2.0% along its normal", "values": {"electron_barrier_eV": 0.53, "hole_barrier_eV": 2.58, "work_of_separation_J_per_m2": 2.81, "shortest_distance_across_A": 2.06, "interface_dipole_eV": 1.32}, "standard_errors": {}, "definitions": {"electron_barrier_eV": "The substrate's conduction edge less the Fermi level.", "hole_barrier_eV": "The Fermi level less the substrate's valence edge.", "work_of_separation_J_per_m2": "The energy to part the interface into two relaxed slabs, with the film still strained.", "shortest_distance_across_A": "The shortest distance between an atom of the substrate and one of the film.", "interface_dipole_eV": "How far joining raises the film's levels against the substrate's, from where a common vacuum level puts them."}, "search": ["the learned potential PET-MAD, with D3's dispersion, relaxed 32 placings, and has a work of separation of 3.13 J/m² for this one, against its own bare slabs", "Pb₂ZrTiO₆ ends, before relaxing and in one cell of its face, in O₂, Pb₂ZrTiO₂ at 1.5 Å, O₄ at 2.9 Å (the cut goes through a plane of O₄, and leaves it partly filled, with O₂)", "ZrRu ends, before relaxing and in one cell of its face, in ZrRu, ZrRu at 2.3 Å", "Pb₂ZrTiO₆'s indices are on its ordered cell's axes, and its (100) is the (110) face of its parent perovskite"], "other_endings": [], "bonding": "shortest distance across 2.06 Å (Ru–O, the film's atom first); contacts within 1.17 times their covalent radii and 0.7 Å of both atoms' shortest: Ru–O 4.2 per nm² at 2.06–2.16 Å, Zr–O 10.6 per nm² at 2.11–2.27 Å, Ru–Pb 2.1 per nm² at 2.71 Å", "structure": {"cell_A": [[5.683, 0.0, 0.0], [0.0, 8.287, 0.0], [0.0, 0.0, 43.2]], "symbols": "O O Pb Pb Zr Ti O O O O O O Pb Pb Zr Ti O O O O O O Pb Pb Zr Ti O O O O O O Pb Pb Zr Ti O O O O O O Pb Pb Zr Ti O O O O O O Pb Pb Zr Ti O O O O O O Pb Pb Zr Ti O O O O Zr Ru Zr Ru Zr Ru Zr Ru Zr Ru Zr Ru Zr Ru Zr Ru Zr Ru Zr Ru Zr Ru Zr Ru Zr Ru Zr Ru Zr Ru", "substrate_atoms": 70, "positions_from_the_learned_potential_A": [[1.81, 6.65, 6.64], [4.35, 2.4, 6.6], [2.78, 0.2, 7.6], [3.12, 4.22, 7.33], [0.25, 6.49, 7.78], [5.59, 2.33, 7.87], [5.48, 4.53, 7.73], [0.29, 0.46, 7.83], [4.58, 2.46, 9.36], [1.73, 2.71, 8.72], [1.28, 6.54, 9.42], [4.04, 6.8, 8.98], [5.59, 4.3, 10.67], [0.16, 0.11, 10.61], [2.81, 2.4, 10.47], [2.92, 6.5, 10.47], [2.65, 0.43, 10.44], [3.03, 4.66, 10.54], [1.46, 6.78, 11.92], [4.22, 6.78, 11.92], [4.3, 2.64, 12.0], [1.38, 2.64, 12.0], [2.84, 0.07, 13.38], [2.84, 4.21, 13.38], [5.68, 6.49, 13.38], [5.68, 2.36, 13.38], [0.0, 4.54, 13.38], [5.68, 0.53, 13.38], [4.3, 2.64, 14.76], [1.38, 2.64, 14.76], [1.46, 6.78, 14.84], [4.22, 6.78, 14.84], [5.68, 4.21, 16.22], [5.68, 0.07, 16.22], [2.84, 2.35, 16.22], [2.84, 6.51, 16.22], [2.84, 0.39, 16.22], [2.84, 4.67, 16.22], [1.46, 6.78, 17.6], [4.22, 6.78, 17.6], [4.3, 2.64, 17.68], [1.38, 2.64, 17.68], [2.84, 0.07, 19.06], [2.84, 4.21, 19.06], [5.68, 6.49, 19.06], [5.68, 2.36, 19.06], [0.0, 4.54, 19.06], [5.68, 0.53, 19.06], [4.3, 2.64, 20.44], [1.38, 2.64, 20.44], [1.47, 6.77, 20.5], [4.25, 6.74, 20.6], [0.18, 4.44, 21.72], [0.2, 0.09, 21.81], [2.89, 2.38, 21.88], [2.89, 6.47, 22.01], [2.74, 0.41, 21.92], [2.74, 4.68, 21.77], [1.26, 6.58, 23.21], [4.11, 6.54, 23.46], [4.31, 2.81, 23.36], [1.44, 2.76, 23.4], [2.51, 0.44, 25.02], [2.98, 4.32, 25.05], [5.64, 6.65, 24.78], [0.02, 2.38, 24.43], [0.11, 4.56, 25.16], [0.06, 0.55, 24.33], [0.23, 2.2, 26.36], [4.24, 7.6, 26.29], [2.47, 6.81, 36.6], [5.31, 6.8, 36.39], [4.36, 5.42, 34.35], [3.41, 8.18, 34.34], [2.47, 6.8, 32.06], [5.31, 6.8, 32.06], [4.38, 5.39, 29.81], [3.44, 8.16, 29.78], [2.57, 6.79, 27.51], [5.5, 6.8, 27.75], [4.36, 1.28, 36.6], [1.52, 1.27, 36.39], [0.58, 8.18, 34.35], [5.31, 2.65, 34.34], [4.36, 1.27, 32.06], [1.52, 1.27, 32.06], [0.61, 8.18, 29.81], [5.28, 2.64, 29.78], [4.38, 1.25, 27.49], [1.62, 1.22, 27.68], [0.57, 4.04, 36.6], [3.42, 4.03, 36.39], [2.47, 2.66, 34.35], [1.52, 5.41, 34.34], [0.57, 4.03, 32.06], [3.41, 4.03, 32.06], [2.42, 2.69, 29.76], [1.53, 5.42, 29.83], [0.41, 4.15, 27.23], [3.26, 4.02, 27.71]], "relaxed_positions_A": [[1.81, 6.65, 6.64], [4.35, 2.4, 6.6], [2.78, 0.2, 7.6], [3.12, 4.22, 7.33], [0.25, 6.49, 7.78], [5.59, 2.33, 7.87], [5.48, 4.53, 7.73], [0.29, 0.46, 7.83], [4.58, 2.46, 9.36], [1.73, 2.71, 8.72], [1.28, 6.54, 9.42], [4.04, 6.8, 8.98], [5.59, 4.3, 10.67], [0.16, 0.11, 10.61], [2.81, 2.4, 10.47], [2.92, 6.5, 10.47], [2.65, 0.43, 10.44], [3.03, 4.66, 10.54], [1.46, 6.78, 11.92], [4.22, 6.78, 11.92], [4.3, 2.64, 12.0], [1.38, 2.64, 12.0], [2.84, 0.07, 13.38], [2.84, 4.21, 13.38], [5.68, 6.49, 13.38], [5.68, 2.36, 13.38], [0.0, 4.54, 13.38], [5.68, 0.53, 13.38], [4.3, 2.64, 14.76], [1.38, 2.64, 14.76], [1.46, 6.78, 14.84], [4.22, 6.78, 14.84], [5.68, 4.21, 16.22], [5.68, 0.07, 16.22], [2.84, 2.35, 16.22], [2.84, 6.51, 16.22], [2.84, 0.39, 16.22], [2.84, 4.67, 16.22], [1.46, 6.78, 17.6], [4.22, 6.78, 17.6], [4.3, 2.64, 17.68], [1.38, 2.64, 17.68], [2.84, 0.07, 19.06], [2.84, 4.21, 19.06], [5.68, 6.49, 19.06], [5.68, 2.36, 19.06], [0.0, 4.54, 19.06], [5.68, 0.53, 19.06], [4.3, 2.64, 20.44], [1.38, 2.64, 20.44], [1.49, 6.77, 20.48], [4.25, 6.75, 20.57], [0.08, 4.4, 21.73], [0.12, 0.07, 21.84], [2.88, 2.37, 21.9], [2.85, 6.48, 21.97], [2.75, 0.41, 21.89], [2.79, 4.68, 21.76], [1.28, 6.59, 23.2], [4.15, 6.58, 23.4], [4.39, 2.76, 23.28], [1.5, 2.76, 23.47], [2.55, 0.44, 25.01], [2.93, 4.42, 25.06], [5.63, 6.63, 24.76], [0.03, 2.4, 24.46], [0.14, 4.52, 25.16], [0.11, 0.54, 24.37], [0.23, 2.16, 26.4], [4.3, 7.54, 26.33], [2.49, 6.77, 36.61], [5.34, 6.76, 36.4], [4.39, 5.39, 34.37], [3.44, 8.14, 34.35], [2.49, 6.76, 32.07], [5.33, 6.76, 32.07], [4.41, 5.35, 29.82], [3.45, 8.14, 29.83], [2.57, 6.75, 27.53], [5.53, 6.72, 27.77], [4.39, 1.25, 36.61], [1.55, 1.24, 36.4], [0.6, 8.15, 34.37], [5.33, 2.62, 34.35], [4.39, 1.24, 32.07], [1.54, 1.24, 32.07], [0.62, 8.15, 29.82], [5.31, 2.6, 29.83], [4.4, 1.19, 27.51], [1.64, 1.2, 27.71], [0.6, 4.01, 36.61], [3.44, 4.0, 36.4], [2.5, 2.62, 34.37], [1.54, 5.38, 34.35], [0.6, 4.0, 32.07], [3.44, 4.0, 32.07], [2.45, 2.63, 29.8], [1.55, 5.39, 29.86], [0.48, 4.11, 27.28], [3.25, 3.99, 27.72]], "largest_force_eV_per_A": 0.042}, "notes_on_the_results": {"warnings": ["Pb₂ZrTiO₆'s bare levels, and so the dipole, are those of its partly filled plane, and may be far from a real surface's. So may the line-up, where the crystals hardly bond.", "The joined cell has rearranged, moving an atom of O in Pb₂ZrTiO₆ by 1.3 Å, and another search could end elsewhere.", "Alone, the slab of Pb₂ZrTiO₆ has rearranged, moving an atom of O by 2.9 Å. Its bare levels are that slab's, and the work is measured against it.", "The method joins the film to the table's slab again only where under 0.5 J/m² of work is left, so this joined cell is the search's own, and may not be the lowest. A lower one would have a higher work, and could have another line-up and dipole.", "The comparison with measurements had each search's own bare slabs and joined cell, so it doesn't test a work that is found this way.", "The comparison with measurements had no search of the whole zone, and took every spin–orbit shift from r²SCAN, so it doesn't test how the edges of Pb₂ZrTiO₆ are found here."]}, "run_times": ["structure search with the learned potential PET-MAD and D3 (100 atoms): 398 s on 16 vCPUs (AMD EPYC).", "r²SCAN+rVV10 potentials and edges of a bulk crystal in our DFT code (10 atoms): 7 s on 16 vCPUs (AMD EPYC).", "HSE06 band edges of a bulk crystal in our DFT code (10 atoms): 39 s on 16 vCPUs (Intel Xeon).", "r²SCAN+rVV10 relaxation of a slab in our DFT code, 3 runs (30 to 100 atoms): 55 to 524 s each on 16 vCPUs (AMD EPYC).", "r²SCAN+rVV10 single point of a slab in our DFT code, 3 runs (30 to 100 atoms): 24 to 134 s each on 16 vCPUs (AMD EPYC).", "r²SCAN+rVV10 single point of the table's slab in our DFT code (70 atoms): 130 s on 16 vCPUs (Intel Xeon).", "HSE06 band edges of Pb₂ZrTiO₆, at listed points and over the zone, in our DFT code (10 atoms): 21 s on 16 vCPUs (AMD EPYC).", "HSE06 band edges of Pb₂ZrTiO₆ over the zone, without and with spin–orbit coupling, each started from r²SCAN, in our DFT code (10 atoms): 351 s on 16 vCPUs (Intel Xeon)."]}